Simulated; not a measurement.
{"formula": "CuV2F12", "space_group": "P-1", "property": "refractive index and optical absorption", "method": {"name": "r²SCAN+rVV10 by independent particles, moved to HSE06's gap, without excitons, local fields, phonons or spin–orbit coupling", "program": "dft", "known_error": "We have no test on magnets, and in our tests on 54 other crystals with direct gaps over 1.2 eV, it missed the refractive index measured below the gap by 3% on average."}, "notes": ["The onsets share the error of HSE06's gap. In our tests on 44 magnetic insulators of 3d metals, HSE06 missed the measured gap, mostly an edge of absorption, by 0.7 eV on average, and was usually too wide.", "Coordinates of k are in the reciprocal axes of the conventional cell.", "The remaining notes are on the crystal's structure and ground state.", "Without a U, the gap in r²SCAN+rVV10 of a compound with moments on an open d shell can be several times too narrow.", "r²SCAN+rVV10 can choose the wrong magnetic order, or give one to a crystal that really has none."], "caution": "Some of these results are doubtful; see the notes after them.", "structure": {"cell": {"a": 4.825, "b": 5.131, "c": 8.432, "alpha": 75.56, "beta": 87.9, "gamma": 62.92}, "sites": [["Cu", "1a", 0, 0, 0], ["V", "2i", 0.2285, 0.5108, 0.7321], ["F", "2i", 0.1705, 0.2662, 0.2781], ["F", "2i", 0.1937, 0.2551, 0.9312], ["F", "2i", 0.2068, 0.2691, 0.6307], ["F", "2i", 0.2576, 0.7393, 0.8708], ["F", "2i", 0.2849, 0.741, 0.5632], ["F", "2i", 0.3601, 0.7124, 0.2124]], "relaxed_in": "r²SCAN+rVV10", "starting_structure": "a guess, made by putting other elements into another crystal's structure, and relaxing or resizing it with learned potentials"}, "values": {"refractive_index_at_long_wavelengths": 1.75, "electronic_permittivity": 3.05, "refractive_index_at_589_nm": 1.79, "refractive_index_at_589_nm_by_polarisation": {"at 9° from c": 1.75, "at 21° from b": 1.79, "at 41° from a": 1.82}, "birefringence_at_long_wavelengths": 0.069, "birefringence_at_589_nm": 0.075, "abbe_number": 24, "onset_of_direct_absorption_at_1_per_μm_eV": 3.51, "onset_above_band_gap_eV": 0.02, "onset_of_direct_absorption_at_10_per_μm_eV": 3.82, "direct_absorption_at_589_nm_per_μm": 0, "efficiency_of_an_ideal_solar_cell_0.5_μm_thick_by_direct_absorption_percent": 1.1}, "ground_state": {"method": "r²SCAN+rVV10", "program": "dft", "energy_above_hull_meV_per_atom": 0, "magnetic_order": "ferromagnetic", "kind_of_order_is_decided_in_this_method": false}, "notes_on_the_results": {"notes": ["Every transition is moved up by 2.39 eV, which makes the least direct gap 3.50 eV, as in HSE06. That is also its band gap, to within 0.02 eV.", "The transition across r²SCAN+rVV10's least direct gap, at a point near k = (−0.42, 0.21, 0.35), is forbidden or nearly so: its Kane energy 2|p|²/m is under 0.01 eV. No transition at that point up to 3.0 eV higher has a mean Kane energy of 1 eV.", "Some polarisation reaches 1 per μm at 3.50 eV, and at 3.77 eV all of them do, a spread of 0.27 eV. The first polarisation lies nearly perpendicular to the bc plane and the last at 36° from c, 89° apart.", "Up to 10 eV, the mean ε₂, smoothed, has peaks of 0.74 at 3.9 eV, 1.2 at 4.9 eV, 0.78 at 5.5 eV and 7.8 at 6.9 eV.", "The shift exceeds the gap that it corrects, so the strength of the absorption near the edge is uncertain. Where that absorption is strong, the index is uncertain too, even at long wavelengths. In a magnet one shift for all transitions is crude, and those within an ion's own shell, which colour many such crystals, are missing. Local fields would lower the index and the absorption most for light polarised perpendicular to its layers. In our tests on four layered semiconductors, that index less the one within the layers was 0.2 to 0.6 too high, so a large birefringence may be half the real one, and a small one many times too small or of the wrong sign.", "The remaining notes are on the crystal's structure and ground state.", "The magnetic order is undecided, since the lowest states are too close to rank with confidence."]}, "run_times": {"this_property": ["HSE06 single point with band energies (15 atoms, 48 k-points, bands at 7 k-points, spin-polarised): 55 s on 16 vCPUs (AMD EPYC).", "r²SCAN+rVV10 single point with independent-particle optics, 2 runs (15 atoms, 224 k-points, spin-polarised): 68 s (1 k-point for the optics, 30 empty bands) and 6.4 min (52 empty bands) on 16 vCPUs (AMD EPYC).", "Together these used 2.2 vCPU-hours."]}}